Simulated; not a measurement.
{"material": "I4₁/amd Zr₉S₂(001) on P-4m2 CdZnTe₂(001) [zincblende (100)]", "family": "metals on semiconductors and insulators", "design": {"substrate": "CdZnTe2", "film": "Zr9S2", "fit": 1}, "method": "One abrupt interface between two stoichiometric slabs in vacuum, at 0 K, with the film strained to the substrate. Indices are on the axes of each space group's standard setting. Each crystal was relaxed beforehand in r²SCAN+rVV10 in VASP. The learned potential PET-MAD ranked its faces and endings, and with D3 chose the arrangement, and but for magnetic metals and some other magnets set the film's thinning and inner displacements and each slab's far face, which DFT holds as they are. r²SCAN+rVV10 in our DFT code (PAW, 480 eV, dipole correction) relaxed up to 6 Å on each side of the interface, and the same atoms of each slab alone, for up to three pairs of endings. The values are those of the pair with the highest work of separation less the cost of its two cuts, which is the potential's less what the bare slabs gain in DFT. Band edges are those of the unstrained bulk crystals in HSE06, plus any spin–orbit shift from r²SCAN in VASP, lined up by the atoms' potentials in each slab's middle, and followed to the interface along any field there.", "check_against_measurements": {"summary": "The barriers were compared with published measurements on 249 pairs, whatever face was measured and with a pair's two barriers related by its measured gap, and were 0.45 eV off for electrons and 0.53 for holes (root mean square), with the largest misses on wide gaps. Their differences between two substrates under one metal beat predicting none, though for electrons only narrowly without the gaps of over 5 eV, but those between two metals on one substrate didn't: they were 0.44 eV off against 0.38, though 70% of those measured at 0.2 eV or more had the right sign. The works were compared with those of 62 pairs, mostly from liquid drops on ceramics or glass and then raised by 28% (the median by which the solid metals' calculated surface energies exceed their liquids' measured surface tensions), and were 0.76 J/m² too high on average, most of all on nitrides, SiC and diamond, and their differences were worse than predicting none (1.04 against 0.54 J/m²). The dipole is unchecked. Where two metals' barriers were calculated to differ by 0.65 eV or more, the measured difference was typically a third of that, so a ranking of metals is the calculation's, and may not hold in real contacts. The 25 electron barriers that were calculated at 0.6 eV or less, with 1.5 eV or more for holes, were 0.5 eV too low on average. About a fifth of the library was added after this comparison: most of its magnets, ordered alloys and semimetals, every crystal of over 24 atoms, and those with Pr, Nd or a noble gas. Eleven electron barriers with those metals, seven of them Cr's, were then 0.77 eV off, or 0.43 without Cr on BN, which was 2.2 eV too low. Three more were stopped unfinished.", "properties": {"electron barrier": {"bar": "missed, with an error in a change of substrate of 0.63 eV, against a bar of 0.40 and 1.31 for predicting no change", "least_change_taken_as_resolved": "0.65 eV"}, "hole barrier": {"bar": "missed, with an error in a change of substrate of 0.80 eV, against a bar of 0.40 and 1.71 for predicting no change", "least_change_taken_as_resolved": "0.8 eV"}}, "failed": {"a barrier's change between two metals on one substrate": "an error of 0.44 eV, against a bar of 0.40 and 0.38 for predicting no change", "work of separation": "an error in a change of 1.04 J/m², against a bar of 0.45 and 0.54 for predicting no change"}}, "warnings": ["Under this face, CdZnTe₂'s ordered cell has planes with unlike shares of Cd and Zn, where a random alloy's are alike. So its bare levels and the values belong to this ordering and ending, and needn't be the alloy's.", "CdZnTe₂ is a small ordered cell, which stands for a crystal whose mixed atoms are usually disordered. Its gap and band edges may differ from a random one's by a few tenths of an eV.", "Only those faces of Zr₉S₂ that have small cells were tried, so it may have one of lower energy.", "Nothing tests how far the two crystals would react in time, or whether this interface could be grown. Other faces, endings or oxygen contents can give very different values."], "caution": "Some of these results are doubtful; see the notes after them.", "substrate": {"formula": "CdZnTe2", "space_group": "P-4m2", "lattice_lengths_A": [4.431, 4.431, 6.381], "face": "(001)", "cells_in_the_ending": 2, "outer_planes_before_relaxing": "Zn, Te₂ at 1.5 Å", "on_the_relaxed_bare_face": "each element's outermost atom lies at a depth of 0.0 Å for Te, 0.0 Å for Zn and 1.8 Å for Cd", "hse06_gap_eV": 1.53, "r2scan_rvv10_gap_without_spin_orbit_coupling_eV": 1.36, "spin_orbit_coupling_included": true, "bare_ionisation_energy_eV": 5.2, "bare_electron_affinity_eV": 3.67}, "film": {"formula": "Zr9S2", "space_group": "I4_1/amd", "lattice_lengths_A": [9.785, 9.785, 19.189], "face": "(001)", "cells_in_the_ending": 1, "outer_planes_before_relaxing": "Zr₂, Zr₅ at 0.9 Å, Zr at 1.2 Å, Zr₂ at 2.0 Å", "on_the_relaxed_bare_face": "each element's outermost atom lies at a depth of 0.0 Å for Zr and 3.2 Å for S", "note": "The lattice lengths are the unstrained crystal's, and the bare levels the strained film's.", "bare_work_function_eV": 3.63}, "fit": "2 cells of Zr₉S₂(001) on 10 of CdZnTe₂(001), with [110] along [1-30], in 196.3 Å² and 292 atoms; the film is strained by +1.2% and +1.2% in the plane and −0.9% along its normal", "values": {"electron_barrier_eV": 0.65, "hole_barrier_eV": 0.88, "work_of_separation_J_per_m2": 2.46, "shortest_distance_across_A": 2.67, "interface_dipole_eV": -0.69}, "standard_errors": {}, "definitions": {"electron_barrier_eV": "The substrate's conduction edge less the Fermi level.", "hole_barrier_eV": "The Fermi level less the substrate's valence edge.", "work_of_separation_J_per_m2": "The energy to part the interface into two relaxed slabs, with the film still strained.", "shortest_distance_across_A": "The shortest distance between an atom of the substrate and one of the film.", "interface_dipole_eV": "How far joining raises the film's levels against the substrate's, from where a common vacuum level puts them."}, "search": ["the learned potential PET-MAD, with D3's dispersion, relaxed 64 placings of 2 pairs of endings, and has a work of separation of 2.42 J/m² for this one", "CdZnTe₂(001) is made neutral by a partly filled outer plane, and ends, before relaxing and in 2 cells of its face, in Zn, Te₂ at 1.5 Å", "Zr₉S₂ ends, before relaxing and in one cell of its face, in Zr₂, Zr₅ at 0.9 Å, Zr at 1.2 Å, Zr₂ at 2.0 Å", "CdZnTe₂'s indices are on its ordered cell's axes, and its (001) is the (100) face of its parent zincblende"], "other_endings": ["in the same DFT with Zr₉S₂ ending in Zr₂, Zr₂ at 0.7 Å, S₄ at 1.1 Å, Zr₂ at 1.4 Å, which ranks 1.14 J/m² behind: electron barrier 0.71 eV, hole barrier 0.82 eV, dipole −0.78 eV and work of separation 1.34 J/m², with a bare work function of 3.60 eV for Zr₉S₂ and Zr–Zn nearest across (its joined cell's furthest atom, of Zn, moved 2.87 Å; less sure, for a rearranged joined cell, a rearranged bare slab and the start of a reaction or of mixing)"], "bonding": "shortest distance across 2.67 Å (Zr–Zn, the film's atom first); contacts within 1.17 times their covalent radii and 0.7 Å of both atoms' shortest: Zr–Zn 9.7 per nm² at 2.67–3.14 Å, Zr–Te 20.9 per nm² at 2.72–3.45 Å, Zr–Cd 3.1 per nm² at 3.06–3.37 Å", "structure": {"cell_A": [[-4.431, 13.292, 0.0], [-13.292, -4.431, 0.0], [0.0, 0.0, 50.4]], "symbols": "Zn Te Te Cd Cd Te Te Zn Zn Te Te Cd Cd Te Te Zn Zn Te Te Cd Cd Te Te Zn Zn Te Te Cd Cd Te Te Zn Zn Te Te Cd Cd Te Te Zn Zn Te Te Cd Cd Te Te Zn Zn Te Te Cd Cd Te Te Zn Zn Te Te Cd Cd Te Te Zn Zn Te Te Cd Cd Te Te Zn Zn Te Te Cd Cd Te Te Zn Zn Te Te Cd Cd Te Te Zn Zn Te Te Cd Cd Te Te Zn Zn Te Te Cd Cd Te Te Zn Zn Te Te Cd Cd Te Te Zn Zn Te Te Cd Cd Te Te Zn Zn Te Te Cd Cd Te Te Zn Zn Te Te Cd Cd Te Te Zn Zn Te Te Cd Cd Te Te Zn Zn Te Te Cd Cd Te Te Zn Zn Te Te Cd Cd Te Te Zn Zr Zr Zr Zr S S S S Zr Zr Zr Zr Zr Zr Zr Zr Zr Zr Zr Zr Zr Zr Zr Zr Zr Zr S S S S Zr Zr Zr Zr Zr Zr Zr Zr Zr Zr Zr Zr Zr Zr Zr Zr Zr Zr S S S S Zr Zr Zr Zr Zr Zr Zr Zr Zr Zr Zr Zr Zr Zr Zr Zr Zr Zr S S S S Zr Zr Zr Zr Zr Zr Zr Zr Zr Zr Zr Zr Zr Zr Zr Zr Zr Zr S S S S Zr Zr Zr Zr Zr Zr Zr Zr Zr Zr Zr Zr Zr Zr Zr Zr Zr Zr S S S S Zr Zr Zr Zr Zr Zr Zr Zr Zr Zr Zr Zr Zr Zr", "substrate_atoms": 160, "positions_from_the_learned_potential_A": [[-6.64, 2.22, 6.71], [-6.64, 4.67, 6.71], [-11.07, 4.21, 6.71], [-8.85, -0.0, 8.49], [-8.85, 4.43, 8.49], [-8.87, 6.64, 10.24], [-8.85, 2.21, 10.24], [-6.65, 2.22, 11.69], [-6.65, 6.65, 11.69], [-6.65, 4.43, 13.15], [-11.08, 4.43, 13.15], [-8.86, 0.0, 14.88], [-8.86, 4.43, 14.88], [-8.86, 6.65, 16.6], [-8.86, 2.22, 16.6], [-6.65, 2.22, 18.07], [-6.65, 6.65, 18.07], [-6.65, 4.43, 19.53], [-11.08, 4.43, 19.53], [-8.86, 0.0, 21.26], [-8.86, 4.43, 21.26], [-8.86, 6.65, 22.98], [-8.86, 2.22, 22.98], [-6.65, 2.22, 24.45], [-6.65, 6.65, 24.45], [-6.55, 4.48, 25.91], [-11.03, 4.47, 25.91], [-8.98, -0.01, 27.55], [-8.77, 4.96, 27.51], [-10.48, 6.48, 29.79], [-8.91, 2.56, 29.12], [-8.02, 8.93, 30.43], [-11.07, 6.65, 6.71], [-11.07, 9.1, 6.71], [-15.5, 8.64, 6.71], [-13.28, 4.43, 8.49], [-13.28, 8.86, 8.49], [-8.87, -2.22, 10.24], [-13.28, 6.64, 10.24], [-11.08, 6.65, 11.69], [-11.08, 11.08, 11.69], [-11.08, 8.86, 13.15], [-15.51, 8.86, 13.15], [-13.29, 4.43, 14.88], [-13.29, 8.86, 14.88], [-8.86, -2.22, 16.6], [-13.29, 6.65, 16.6], [-11.08, 6.65, 18.07], [-11.08, 11.08, 18.07], [-11.08, 8.86, 19.53], [-15.51, 8.86, 19.53], [-13.29, 4.43, 21.26], [-13.29, 8.86, 21.26], [-8.86, -2.22, 22.98], [-13.29, 6.65, 22.98], [-11.08, 6.65, 24.45], [-11.08, 11.08, 24.45], [-11.11, 8.85, 25.97], [-15.5, 8.84, 26.08], [-13.27, 3.65, 27.38], [-13.06, 8.76, 28.01], [-7.25, -1.85, 29.32], [-14.05, 5.78, 29.2], [-10.51, 9.44, 30.46], [-11.07, -2.21, 6.71], [-11.07, 0.24, 6.71], [-2.21, 4.21, 6.71], [-17.71, 8.86, 8.49], [-13.28, -0.0, 8.49], [-13.3, 2.21, 10.24], [-13.28, -2.22, 10.24], [-11.08, -2.22, 11.69], [-11.08, 2.22, 11.69], [-11.08, -0.0, 13.15], [-2.22, 4.43, 13.15], [0.0, 0.0, 14.88], [-13.29, 0.0, 14.88], [-13.29, 2.22, 16.6], [-13.29, -2.22, 16.6], [-11.08, -2.22, 18.07], [-11.08, 2.22, 18.07], [-11.08, -0.0, 19.53], [-2.22, 4.43, 19.53], [0.0, 0.0, 21.26], [-13.29, 0.0, 21.26], [-13.29, 2.22, 22.98], [-13.29, -2.22, 22.98], [-11.08, -2.22, 24.45], [-11.08, 2.22, 24.45], [-11.17, -0.02, 25.9], [-2.1, 4.43, 25.99], [-13.49, -3.56, 27.93], [-13.22, 0.87, 27.67], [-2.11, 5.68, 30.49], [-11.87, -0.64, 30.41], [-12.45, 2.66, 29.74], [-15.5, 2.22, 6.71], [-15.5, 4.67, 6.71], [-6.64, 8.64, 6.71], [-4.42, 4.43, 8.49], [-4.42, 8.86, 8.49], [-4.44, 11.08, 10.24], [-4.42, 6.64, 10.24], [-2.22, 6.65, 11.69], [-15.51, 6.65, 11.69], [-15.51, 4.43, 13.15], [-6.65, 8.86, 13.15], [-4.43, 4.43, 14.88], [-4.43, 8.86, 14.88], [-4.43, 11.08, 16.6], [-4.43, 6.65, 16.6], [-2.22, 6.65, 18.07], [-15.51, 6.65, 18.07], [-15.51, 4.43, 19.53], [-6.65, 8.86, 19.53], [-4.43, 4.43, 21.26], [-4.43, 8.86, 21.26], [-4.43, 11.08, 22.98], [-4.43, 6.65, 22.98], [-2.22, 6.65, 24.45], [-15.51, 6.65, 24.45], [-15.48, 4.39, 25.82], [-6.77, 8.86, 25.92], [-4.27, 5.23, 27.56], [-4.44, 8.15, 27.36], [-4.48, 10.69, 28.84], [-6.79, 6.9, 29.45], [-15.75, 8.36, 28.83], [-6.64, 11.08, 6.71], [-2.21, 0.24, 6.71], [-6.64, -0.22, 6.71], [-8.85, 8.86, 8.49], [-4.42, -0.0, 8.49], [-4.44, 2.21, 10.24], [-8.85, 11.07, 10.24], [-6.65, 11.08, 11.69], [-2.22, 2.22, 11.69], [-2.22, 0.0, 13.15], [-6.65, -0.0, 13.15], [-8.86, 8.86, 14.88], [-4.43, -0.0, 14.88], [-4.43, 2.22, 16.6], [-8.86, 11.08, 16.6], [-6.65, 11.08, 18.07], [-2.22, 2.22, 18.07], [-2.22, 0.0, 19.53], [-6.65, -0.0, 19.53], [-8.86, 8.86, 21.26], [-4.43, -0.0, 21.26], [-4.43, 2.22, 22.98], [-8.86, 11.08, 22.98], [-6.65, 11.08, 24.45], [-2.22, 2.22, 24.45], [-2.08, 0.02, 25.92], [-6.7, 0.0, 25.88], [-8.97, 9.07, 27.87], [-4.38, 0.1, 27.41], [-4.92, 2.49, 29.03], [-7.93, 11.97, 29.89], [-1.77, 1.91, 29.81], [-5.45, 5.68, 43.69], [-8.66, -0.73, 43.69], [-11.03, 10.01, 43.44], [-11.94, -0.62, 43.44], [-8.13, 5.64, 43.52], [-3.88, 3.51, 43.53], [-5.98, -0.68, 43.52], [-10.23, 1.44, 43.52], [-12.6, 2.46, 42.86], [-10.37, 6.92, 42.86], [-9.79, 3.85, 42.26], [-4.33, 1.11, 42.27], [-6.41, 3.77, 41.81], [-7.7, 1.19, 41.82], [-9.27, -1.95, 41.0], [-3.49, 4.15, 40.96], [-6.25, -1.38, 40.96], [-10.62, 0.81, 40.96], [-7.86, 6.34, 40.96], [-9.27, 9.13, 40.97], [-12.12, 3.43, 40.0], [-10.85, 5.96, 40.01], [-8.58, 3.24, 39.6], [-5.53, 1.72, 39.6], [-5.83, 4.96, 38.87], [-8.28, -0.01, 38.87], [-10.47, 1.67, 38.53], [-5.64, -0.75, 38.53], [-3.63, 3.28, 38.53], [-8.47, 5.7, 38.53], [-2.9, 5.92, 38.19], [-6.78, 7.9, 38.19], [-8.51, 10.64, 37.51], [-1.16, 3.18, 37.51], [-10.19, 4.05, 37.11], [-3.92, 0.9, 37.12], [-7.06, 2.48, 36.31], [-4.37, 3.89, 36.16], [-7.52, 5.5, 36.15], [-9.74, 1.07, 36.16], [-6.59, -0.54, 36.15], [-9.27, -1.95, 36.0], [-14.96, 0.91, 35.23], [-7.97, 8.45, 35.14], [-7.81, 12.01, 34.87], [-1.83, 1.81, 34.84], [-9.03, 3.52, 34.13], [-5.06, 1.46, 34.16], [-5.88, -1.12, 33.74], [-10.72, 1.3, 33.85], [-8.23, 6.1, 33.7], [-3.34, 3.7, 33.87], [-6.03, 4.44, 33.46], [-8.06, 0.55, 33.48], [-3.48, 6.22, 33.03], [-6.32, 7.64, 32.5], [-8.67, 10.47, 32.51], [-14.26, -0.99, 32.41], [-11.61, 4.75, 31.85], [-10.23, 2.32, 31.63], [-8.4, 5.14, 31.29], [-3.82, 2.64, 31.67], [-5.7, -0.2, 31.36], [-6.94, 2.47, 31.31], [-5.1, 5.04, 30.51], [-8.87, -0.03, 30.58], [-9.88, -3.19, 43.69], [-4.23, 8.13, 43.69], [-2.17, 5.58, 43.44], [-7.51, 8.25, 43.44], [-12.56, -3.22, 43.52], [-12.74, 7.94, 43.53], [-14.84, 3.75, 43.52], [-5.8, 10.3, 43.52], [-8.17, 11.32, 42.86], [-1.51, 2.49, 42.86], [-5.36, 12.71, 42.26], [-13.19, 5.54, 42.27], [-15.27, 8.2, 41.81], [-16.56, 5.62, 41.82], [-4.84, 6.91, 41.0], [-12.35, 8.58, 40.96], [-15.12, 3.05, 40.96], [-6.19, 9.67, 40.96], [-12.29, -2.52, 40.96], [-13.7, 0.27, 40.97], [-3.26, -1.0, 40.0], [-1.99, 1.53, 40.01], [-4.15, 12.1, 39.6], [-14.39, 6.15, 39.6], [-14.69, 9.39, 38.87], [-3.85, 8.85, 38.87], [-6.04, 10.53, 38.53], [-14.5, 3.68, 38.53], [-12.49, 7.71, 38.53], [-12.9, -3.16, 38.53], [-11.76, 10.35, 38.19], [-11.21, -0.96, 38.19], [-12.94, 1.78, 37.51], [-10.02, 7.61, 37.51], [-1.33, -0.38, 37.11], [-12.78, 5.33, 37.12], [-15.92, 6.91, 36.31], [-13.23, 8.32, 36.16], [-11.96, -3.36, 36.15], [-5.31, 9.93, 36.16], [-15.45, 3.89, 36.15], [-4.84, 6.91, 36.0], [-10.59, 9.77, 35.14], [-12.42, -0.39, 35.21], [-12.24, 3.21, 34.78], [-10.73, 6.23, 34.85], [-4.59, 12.3, 34.01], [-13.94, 5.94, 34.0], [-14.69, 3.26, 33.82], [-6.27, 10.06, 33.76], [-12.71, -2.81, 33.69], [-12.29, 8.13, 33.68], [-14.88, 8.93, 33.35], [-3.64, 9.32, 33.39], [-12.21, 10.65, 32.54], [-10.63, -1.25, 33.01], [-13.09, 1.47, 32.5], [-9.9, 7.78, 32.48], [-2.46, 0.25, 32.13], [-5.72, 10.82, 31.4], [-12.83, -3.6, 31.16], [-12.87, 7.53, 31.18], [-14.5, 4.11, 31.44], [-16.0, 6.88, 31.25], [-9.92, -3.12, 30.44], [-4.01, 8.19, 30.43]], "relaxed_positions_A": [[-6.64, 2.22, 6.71], [-6.64, 4.67, 6.71], [-11.07, 4.21, 6.71], [-8.85, -0.0, 8.49], [-8.85, 4.43, 8.49], [-8.87, 6.64, 10.24], [-8.85, 2.21, 10.24], [-6.65, 2.22, 11.69], [-6.65, 6.65, 11.69], [-6.65, 4.43, 13.15], [-11.08, 4.43, 13.15], [-8.86, 0.0, 14.88], [-8.86, 4.43, 14.88], [-8.86, 6.65, 16.6], [-8.86, 2.22, 16.6], [-6.65, 2.22, 18.07], [-6.65, 6.65, 18.07], [-6.65, 4.43, 19.53], [-11.08, 4.43, 19.53], [-8.86, 0.0, 21.26], [-8.86, 4.43, 21.26], [-8.86, 6.65, 22.98], [-8.86, 2.22, 22.98], [-6.65, 2.22, 24.45], [-6.65, 6.65, 24.45], [-6.51, 4.49, 25.91], [-11.0, 4.47, 25.9], [-8.92, 0.09, 27.53], [-8.74, 4.99, 27.52], [-10.52, 6.47, 29.81], [-8.93, 2.6, 29.13], [-8.01, 8.96, 30.4], [-11.07, 6.65, 6.71], [-11.07, 9.1, 6.71], [-15.5, 8.64, 6.71], [-13.28, 4.43, 8.49], [-13.28, 8.86, 8.49], [-8.87, -2.22, 10.24], [-13.28, 6.64, 10.24], [-11.08, 6.65, 11.69], [-11.08, 11.08, 11.69], [-11.08, 8.86, 13.15], [-15.51, 8.86, 13.15], [-13.29, 4.43, 14.88], [-13.29, 8.86, 14.88], [-8.86, -2.22, 16.6], [-13.29, 6.65, 16.6], [-11.08, 6.65, 18.07], [-11.08, 11.08, 18.07], [-11.08, 8.86, 19.53], [-15.51, 8.86, 19.53], [-13.29, 4.43, 21.26], [-13.29, 8.86, 21.26], [-8.86, -2.22, 22.98], [-13.29, 6.65, 22.98], [-11.08, 6.65, 24.45], [-11.08, 11.08, 24.45], [-11.12, 8.85, 25.96], [-15.54, 8.84, 26.06], [-13.24, 3.64, 27.35], [-13.09, 8.7, 28.03], [-7.31, -1.92, 29.24], [-14.04, 5.7, 29.23], [-10.5, 9.43, 30.46], [-11.07, -2.21, 6.71], [-11.07, 0.24, 6.71], [-2.21, 4.21, 6.71], [-17.71, 8.86, 8.49], [-13.28, -0.0, 8.49], [-13.3, 2.21, 10.24], [-13.28, -2.22, 10.24], [-11.08, -2.22, 11.69], [-11.08, 2.22, 11.69], [-11.08, 0.0, 13.15], [-2.22, 4.43, 13.15], [0.0, 0.0, 14.88], [-13.29, 0.0, 14.88], [-13.29, 2.22, 16.6], [-13.29, -2.22, 16.6], [-11.08, -2.22, 18.07], [-11.08, 2.22, 18.07], [-11.08, 0.0, 19.53], [-2.22, 4.43, 19.53], [0.0, 0.0, 21.26], [-13.29, 0.0, 21.26], [-13.29, 2.22, 22.98], [-13.29, -2.22, 22.98], [-11.08, -2.22, 24.45], [-11.08, 2.22, 24.45], [-11.16, -0.02, 25.92], [-2.09, 4.44, 25.99], [-13.52, -3.59, 27.96], [-13.23, 0.87, 27.73], [-2.11, 5.63, 30.54], [-11.88, -0.6, 30.45], [-12.49, 2.7, 29.76], [-15.5, 2.22, 6.71], [-15.5, 4.67, 6.71], [-6.64, 8.64, 6.71], [-4.42, 4.43, 8.49], [-4.42, 8.86, 8.49], [-4.44, 11.08, 10.24], [-4.42, 6.64, 10.24], [-2.22, 6.65, 11.69], [-15.51, 6.65, 11.69], [-15.51, 4.43, 13.15], [-6.65, 8.86, 13.15], [-4.43, 4.43, 14.88], [-4.43, 8.86, 14.88], [-4.43, 11.08, 16.6], [-4.43, 6.65, 16.6], [-2.22, 6.65, 18.07], [-15.51, 6.65, 18.07], [-15.51, 4.43, 19.53], [-6.65, 8.86, 19.53], [-4.43, 4.43, 21.26], [-4.43, 8.86, 21.26], [-4.43, 11.08, 22.98], [-4.43, 6.65, 22.98], [-2.22, 6.65, 24.45], [-15.51, 6.65, 24.45], [-15.43, 4.41, 25.78], [-6.79, 8.87, 25.91], [-4.23, 5.39, 27.58], [-4.4, 8.2, 27.31], [-4.49, 10.71, 28.84], [-6.89, 6.86, 29.43], [-15.73, 8.38, 28.85], [-6.64, 11.08, 6.71], [-2.21, 0.24, 6.71], [-6.64, -0.22, 6.71], [-8.85, 8.86, 8.49], [-4.42, -0.0, 8.49], [-4.44, 2.21, 10.24], [-8.85, 11.07, 10.24], [-6.65, 11.08, 11.69], [-2.22, 2.22, 11.69], [-2.22, 0.0, 13.15], [-6.65, 0.0, 13.15], [-8.86, 8.86, 14.88], [-4.43, 0.0, 14.88], [-4.43, 2.22, 16.6], [-8.86, 11.08, 16.6], [-6.65, 11.08, 18.07], [-2.22, 2.22, 18.07], [-2.22, 0.0, 19.53], [-6.65, 0.0, 19.53], [-8.86, 8.86, 21.26], [-4.43, 0.0, 21.26], [-4.43, 2.22, 22.98], [-8.86, 11.08, 22.98], [-6.65, 11.08, 24.45], [-2.22, 2.22, 24.45], [-2.09, 0.03, 25.91], [-6.65, 0.01, 25.87], [-9.0, 9.1, 27.9], [-4.37, 0.12, 27.46], [-4.83, 2.59, 28.98], [-7.9, 12.03, 29.91], [-1.78, 1.89, 29.86], [-5.48, 5.65, 43.72], [-8.68, -0.75, 43.72], [-11.06, 9.98, 43.47], [-11.96, -0.64, 43.46], [-8.15, 5.62, 43.55], [-3.9, 3.49, 43.55], [-6.0, -0.71, 43.55], [-10.25, 1.42, 43.55], [-12.62, 2.44, 42.89], [-10.39, 6.9, 42.88], [-9.81, 3.82, 42.29], [-4.35, 1.09, 42.3], [-6.44, 3.74, 41.84], [-7.72, 1.17, 41.85], [-9.3, -1.98, 41.03], [-3.51, 4.13, 40.99], [-6.28, -1.4, 40.99], [-10.64, 0.78, 40.99], [-7.88, 6.32, 40.99], [-9.29, 9.1, 41.0], [-12.14, 3.41, 40.03], [-10.88, 5.94, 40.03], [-8.6, 3.22, 39.63], [-5.56, 1.69, 39.63], [-5.85, 4.94, 38.9], [-8.3, -0.03, 38.9], [-10.49, 1.65, 38.56], [-5.67, -0.77, 38.56], [-3.66, 3.26, 38.56], [-8.49, 5.68, 38.56], [-2.92, 5.9, 38.22], [-6.8, 7.87, 38.22], [-8.54, 10.62, 37.54], [-1.18, 3.15, 37.54], [-10.22, 4.03, 37.14], [-3.94, 0.87, 37.15], [-7.08, 2.45, 36.34], [-4.4, 3.87, 36.19], [-7.55, 5.48, 36.18], [-9.76, 1.04, 36.19], [-6.61, -0.56, 36.18], [-9.3, -1.97, 36.03], [-14.98, 0.88, 35.26], [-7.99, 8.43, 35.18], [-7.81, 11.97, 34.87], [-1.86, 1.81, 34.88], [-9.05, 3.48, 34.15], [-5.1, 1.45, 34.18], [-5.89, -1.14, 33.79], [-10.74, 1.28, 33.88], [-8.26, 6.06, 33.75], [-3.37, 3.67, 33.9], [-6.08, 4.41, 33.47], [-8.06, 0.53, 33.48], [-3.51, 6.19, 33.04], [-6.4, 7.62, 32.53], [-8.68, 10.44, 32.52], [-14.28, -1.04, 32.44], [-11.68, 4.68, 31.83], [-10.27, 2.23, 31.61], [-8.41, 5.13, 31.34], [-3.87, 2.64, 31.68], [-5.73, -0.24, 31.38], [-6.94, 2.45, 31.33], [-5.19, 5.07, 30.58], [-8.77, -0.02, 30.59], [-9.91, -3.21, 43.72], [-4.25, 8.11, 43.72], [-2.2, 5.55, 43.47], [-7.53, 8.22, 43.46], [-12.59, -3.24, 43.55], [-12.76, 7.92, 43.55], [-14.86, 3.72, 43.55], [-5.82, 10.28, 43.55], [-8.19, 11.3, 42.89], [-1.53, 2.47, 42.88], [-5.38, 12.69, 42.29], [-13.21, 5.52, 42.3], [-15.3, 8.18, 41.84], [-16.58, 5.6, 41.85], [-4.86, 6.88, 41.03], [-12.37, 8.56, 40.99], [-15.14, 3.03, 40.99], [-6.21, 9.65, 40.99], [-12.31, -2.54, 40.99], [-13.72, 0.24, 41.0], [-3.28, -1.02, 40.03], [-2.02, 1.51, 40.03], [-4.17, 12.08, 39.63], [-14.42, 6.12, 39.63], [-14.71, 9.37, 38.9], [-3.87, 8.83, 38.9], [-6.06, 10.51, 38.56], [-14.53, 3.66, 38.56], [-12.52, 7.69, 38.56], [-12.92, -3.18, 38.56], [-11.78, 10.33, 38.22], [-11.23, -0.99, 38.22], [-12.97, 1.76, 37.54], [-10.05, 7.59, 37.54], [-1.35, -0.4, 37.14], [-12.8, 5.3, 37.15], [-15.94, 6.89, 36.34], [-13.26, 8.3, 36.19], [-11.98, -3.38, 36.18], [-5.33, 9.91, 36.19], [-15.47, 3.87, 36.18], [-4.86, 6.89, 36.03], [-10.61, 9.74, 35.18], [-12.45, -0.43, 35.23], [-12.28, 3.16, 34.84], [-10.74, 6.21, 34.87], [-4.58, 12.26, 34.05], [-13.99, 5.93, 34.03], [-14.72, 3.26, 33.86], [-6.28, 10.04, 33.8], [-12.74, -2.86, 33.7], [-12.3, 8.09, 33.71], [-14.9, 8.88, 33.38], [-3.67, 9.31, 33.44], [-12.18, 10.6, 32.58], [-10.64, -1.26, 33.0], [-13.12, 1.48, 32.52], [-9.91, 7.76, 32.49], [-2.45, 0.28, 32.17], [-5.72, 10.8, 31.44], [-12.78, -3.61, 31.15], [-12.9, 7.56, 31.2], [-14.58, 4.06, 31.49], [-16.01, 6.85, 31.24], [-9.89, -3.11, 30.49], [-4.1, 8.11, 30.4]], "largest_force_eV_per_A": 0.055}, "notes_on_the_results": {"known_limit": "Against measurements of liquid metals on crystals with a gap, this method's works of separation did worse than predicting no change. They are those of ideal, clean faces, and can be many times the measured ones, above all on diamond, SiC and nitrides. ", "warnings": ["CdZnTe₂'s bare levels, and so the dipole, are those of its partly filled plane, and may be far from a real surface's. So may the line-up, where the crystals hardly bond.", "The joined cell has rearranged, moving an atom of Zn in CdZnTe₂ by 2.7 Å, and another search could end elsewhere.", "The crystals have begun to react or mix, and the values include that. These atoms have lost at least half of their shortest bonds to their own crystal, and are bonded to the other: 1 Te of CdZnTe₂ (from Cd to Zr) and 1 Zn of CdZnTe₂ (from Te to Zr).", "Alone, the slab of CdZnTe₂ has rearranged, moving an atom of Zn by 1.4 Å. Its bare levels are that slab's, and the work is measured against it."]}, "run_times": ["structure search with the learned potential PET-MAD and D3 (292 atoms): 994 s on 16 vCPUs (Intel Xeon).", "r²SCAN+rVV10 potentials and edges of a bulk crystal in our DFT code (4 atoms): 5 s on 16 vCPUs (AMD EPYC).", "HSE06 band edges of a bulk crystal in our DFT code (4 atoms): 8 s on 16 vCPUs (AMD EPYC).", "r²SCAN+rVV10 relaxation of a slab in our DFT code, 2 runs (292 atoms): 1,069 to 1,726 s each on 60 vCPUs (AMD EPYC, Intel Xeon).", "r²SCAN+rVV10 single point of a slab in our DFT code, 2 runs (292 atoms): 392 to 496 s each on 60 vCPUs (AMD EPYC).", "r²SCAN+rVV10 relaxation of a slab in our DFT code, 3 runs (132 to 160 atoms): 314 to 400 s each on 16 vCPUs (AMD EPYC, Intel Xeon).", "r²SCAN+rVV10 single point of a slab in our DFT code, 3 runs (132 to 160 atoms): 101 to 291 s each on 16 vCPUs (AMD EPYC)."]}